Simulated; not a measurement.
{"property": "nucleation of a metal on a surface: a small cluster, flat against heaped", "metal": "W", "atoms": 3, "substrate": "bare monoclinic ZrO₂(-111)", "series": ["W clusters on bare monoclinic ZrO₂(-111), by the number of atoms", "Clusters of 3 atoms on bare monoclinic ZrO₂(-111), by the metal", "Clusters of 3 W atoms, by the substrate"], "slab": "The slab was cut from the bulk crystal, with 3 trilayers, of which the lowest is held. Its back is bare and relaxed. Its cell has 108 atoms.", "method": "Plane-wave PAW DFT, with a dipole correction, a 2×2 k-mesh and 0.03 eV of Gaussian smearing, from which the energies are extrapolated to none. r²SCAN+rVV10 (cutoff 570 eV) chose the structures. PBEsol (510 eV) and rev-vdW-DF2 (510 eV) relaxed those again wherever they give a value, with no wider search. All are on r²SCAN+rVV10's lattice. In the DFT code each final energy had a search for lower electronic states with collinear spins, which doesn't try every magnetic order. There is no spin–orbit, zero-point or thermal term, and no vibrations were calculated. The free atom is in each method's lowest state, which needn't be the real atom's.", "search": "The learned potentials PET-MAD-S v1.6.0 and PET-OMat-S v1.0.0 (with D3) and a third one relaxed 390 random, grown and altered starts, and any that split or came within 4.3 Å of its periodic image was dropped. r²SCAN+rVV10 at 450 eV on a 1×1 k-mesh shifted off Γ began to relax 21 of their low structures, and went on with 8, of which 4 had the full settings. A potential also chose some of the relaxations' steps, but every structure here ends on DFT's own forces (at most 0.06 eV/Å, or 0.08 in the other relaxed methods).", "definitions": "A cluster is heaped if an atom sits on top of others, or stands over 1.2 Å above one and clearly further from the slab, so an upright one counts. Any other is called flat, and can be tilted, puckered or even three-dimensional. Either may be a saddle. One under which a bond of the slab has parted counts apart, as reacted. Reactions, alloying and defects weren't searched for. But for their difference, the energies are of the lower of flat and heaped, and a positive binding is a gain.", "known_errors": "This method missed our own marks against measurements. In r²SCAN+rVV10, dimers' binding on metals had a median error of 47% (0.09 eV; always guessing the measured median gives 34%), too strong in 6 of 14, with the right sign in 10 of 11 changes over 0.1 eV. Lone atoms' binding, nearly all on metals, had a median error of 26% (0.53 eV; always guessing the measured median gives 15%), too strong in 21 of 26, with the right sign in 48 of 62 changes over 0.1 eV. Whether the flat cluster of six is the lower gave the observed wetting in 50 of 59 pairs, and wrongly said 'wets' in 9 and 'does not wet' in 0, while guessing that metals alone are wetted gets 50. No nitride, silica or passivated face was among these. A search of twice the effort from another seed, on 25 random pairs of this sort, ended over 0.1 eV lower for 8 of 129 structures and as much higher for 1 (by at most 1.2 eV, or 11% of that one's binding against free atoms). It found 6 forms that the first hadn't, and missed 3. With a denser mesh (and a metal one layer thicker) or a wider sheet, the binding per atom of 12 clusters of four against free atoms moved by at most 0.09 eV (2%). Heaped less flat moved by at most 0.11 eV (10% of its mean size), but for one case whose new search missed the lowest heap, by 2.0 eV.", "doubts": ["Some of these results are doubtful; see the notes after them."], "energies_eV": {"heaped less flat, for the whole cluster (positive if flat is lower)": {"r²SCAN+rVV10": 0.52, "PBEsol": 0.55, "rev-vdW-DF2": 0.38}, "binding per atom, against lone adatoms": {"r²SCAN+rVV10": 2.21, "PBEsol": 2.16, "rev-vdW-DF2": 2.18}, "binding of the last atom, against a lone adatom": {"r²SCAN+rVV10": 3.65, "PBEsol": 3.56, "rev-vdW-DF2": 3.43}, "energy per atom over the bulk metal": {"r²SCAN+rVV10": 3.7, "PBEsol": 3.59, "rev-vdW-DF2": 3.46}, "binding per atom, against free atoms": {"r²SCAN+rVV10": 4.65, "PBEsol": 5.56, "rev-vdW-DF2": 5.27}}, "agreement_on_the_sign": {"heaped less flat, for the whole cluster (positive if flat is lower)": "all 3 methods agree", "binding per atom, against lone adatoms": "all 3 methods agree"}, "reacted_over_the_lowest_intact_in_r²SCAN+rVV10_eV": -0.32, "structures_in_r²SCAN+rVV10": {"surface_cell_ang": [[11.97, 0.0], [-4.98, 11.11]], "flat": {"shape": "planar", "raised_atoms": 0, "distances_between_neighbours_ang": [2.22, 2.44, 2.82], "each_atom's_nearest_in_the_slab_ang": ["O 2.06, O 2.27", "O 2.04, O 2.07", "O 2.43, Zr 2.64"], "heights_over_the_clean_slab's_highest_atom_but_H_ang": [0.88, 0.59, 1.16], "largest_move_of_a_slab_atom_but_H_ang": 0.34, "bader_charge_e": 0.89, "atoms'_Hirshfeld_moments_muB": [0.0, 0.0, 0.0], "moment_of_the_cell_muB": 0.0, "highest_filled_and_lowest_empty_level_on_the_mesh_from_the_vacuum_eV": [-3.99, -3.16], "binding_within_the_cluster_lifted_off_and_frozen_eV": 7.21, "binding_of_that_frozen_cluster_to_the_slab_eV": 6.75, "distance_to_its_periodic_image_ang": 9.9, "atoms_from_its_middle_ang": ["W -0.79 -1.25 0.00", "W -0.39 1.52 -0.29", "W 1.18 -0.27 0.28"], "nearest_slab_atoms_ang": ["O -0.33 3.51 -0.74", "O -1.14 -1.19 -2.03", "O -0.44 1.31 -2.35", "O -0.91 -3.38 -0.77", "O 2.81 -1.01 -1.36", "Zr 0.86 -0.52 -2.32", "Zr -2.41 0.61 -1.87", "Zr 1.00 2.89 -2.37", "Zr -2.60 -2.88 -1.84", "O -3.62 -1.07 -1.31", "O -3.03 2.86 -1.33"]}, "heaped": {"shape": "planar", "raised_atoms": 1, "distances_between_neighbours_ang": [2.28, 2.39, 2.63], "each_atom's_nearest_in_the_slab_ang": ["O 2.09, O 2.17", "O 2.17, O 2.18", "Zr 3.42"], "heights_over_the_clean_slab's_highest_atom_but_H_ang": [0.75, 0.71, 2.03], "largest_move_of_a_slab_atom_but_H_ang": 0.42, "bader_charge_e": 0.69, "atoms'_Hirshfeld_moments_muB": [0.1, -0.5, 0.4], "moment_of_the_cell_muB": 0.0, "highest_filled_and_lowest_empty_level_on_the_mesh_from_the_vacuum_eV": [-4.14, -3.19], "binding_within_the_cluster_lifted_off_and_frozen_eV": 7.45, "binding_of_that_frozen_cluster_to_the_slab_eV": 5.98, "distance_to_its_periodic_image_ang": 10.0, "atoms_from_its_middle_ang": ["W -0.62 -1.29 -0.41", "W -0.32 1.32 -0.45", "W 0.95 -0.03 0.87"], "nearest_slab_atoms_ang": ["O -0.88 -3.27 -1.03", "O -0.32 3.40 -1.07", "O -1.34 -1.17 -2.46", "O -0.51 1.30 -2.62", "Zr 0.79 -0.53 -2.52", "Zr -2.53 0.61 -2.32", "Zr 0.93 2.89 -2.70", "Zr -2.65 -2.80 -2.14", "O -3.05 2.78 -1.67", "O -3.72 -0.96 -1.64"]}, "reacted": {"shape": "planar", "distances_between_neighbours_ang": [2.35, 2.38, 2.79], "each_atom's_nearest_in_the_slab_ang": ["O 1.99, O 2.06", "O 1.96, O 1.99", "Zr 2.76"], "heights_over_the_clean_slab's_highest_atom_but_H_ang": [0.99, 0.77, 1.43], "slab_bonds_parted": {"O–Zr": 2}, "largest_move_of_a_slab_atom_but_H_ang": 2.67, "bader_charge_e": 0.99, "atoms'_Hirshfeld_moments_muB": [0.6, 0.6, 0.2], "moment_of_the_cell_muB": 2.0, "highest_filled_and_lowest_empty_level_on_the_mesh_from_the_vacuum_eV": [-3.8, -3.1], "distance_to_its_periodic_image_ang": 9.6, "atoms_from_its_middle_ang": ["W -0.92 -1.21 -0.07", "W 1.51 0.14 -0.29", "W -0.59 1.07 0.37"], "nearest_slab_atoms_ang": ["O 0.99 -1.69 0.15", "O 3.09 1.18 -0.92", "O -2.58 -2.08 -0.94", "Zr -1.29 0.67 -2.27", "Zr 1.19 -1.95 -2.13", "Zr 1.72 2.39 -2.05", "O -0.07 -3.54 -1.51", "O 3.28 -1.25 -2.15", "O -0.76 -1.32 -3.05", "Zr -1.81 -3.29 -2.60"]}}, "lone_adatom": {"binding_against_the_free_atom_eV": {"r²SCAN+rVV10": 2.45, "PBEsol": 3.39, "rev-vdW-DF2": 3.09}, "in_r²SCAN+rVV10": {"each_atom's_nearest_in_the_slab_ang": ["O 1.97, O 2.06"], "heights_over_the_clean_slab's_highest_atom_but_H_ang": [0.33], "largest_move_of_a_slab_atom_but_H_ang": 0.71, "bader_charge_e": 0.61, "atoms'_Hirshfeld_moments_muB": [0.0], "moment_of_the_cell_muB": 0.0, "highest_filled_and_lowest_empty_level_on_the_mesh_from_the_vacuum_eV": [-4.03, -2.85]}}, "free_atom's_unpaired_electrons": {"r²SCAN+rVV10": 6.0, "PBEsol": 6.0, "rev-vdW-DF2": 6.0, "HSE06+D3(BJ)": 6.0}, "bulk_metal_cohesive_energy_eV": {"r²SCAN+rVV10": 8.35, "PBEsol": 9.14, "rev-vdW-DF2": 8.73}, "clean_slab_in_r²SCAN+rVV10": {"band_edges_from_the_vacuum_on_a_2x2_mesh_through_Gamma_eV": [-6.85, -2.73]}, "other_runs": "Those of the lone adatom, the clean slab and the other references are in this pair's record of two atoms, and each smaller cluster's in its own.", "notes_on_the_results": {"doubts": ["With 1, 2 and 3 W a reacted structure lies lower in r²SCAN+rVV10, so the intact ones that the energies use are only metastable.", "The program questioned the state or energy of the flat cluster of 2 in HSE06+D3(BJ) (unconfirmed_nonmagnetic_state)."]}, "run_times": ["relaxations with a learned potential, and not DFT, 4 runs (111 atoms): 1 to 23 s each on one shared H100.", "search for a cluster's structures on the learned potential PET-MAD-S v1.6.0 (111 atoms): 589 s on 8 vCPUs (Intel Xeon).", "search for a cluster's structures on the learned potential PET-OMat-S v1.0.0 (111 atoms): 501 s on 8 vCPUs (Intel Xeon).", "r²SCAN+rVV10 points of a first look at a cluster, in the DFT code, 11 runs (111 atoms): 18 to 30 s each on one H100.", "r²SCAN+rVV10 points of a first look at a cluster (first steps chosen on PET-MAD-S v1.6.0, corrected to them), in the DFT code, 6 runs (111 atoms): 30 to 43 s each on one H100.", "r²SCAN+rVV10 points of a first look at a cluster (first steps chosen on PET-OMat-S v1.0.0, corrected to them), in the DFT code, 4 runs (111 atoms): 34 to 44 s each on one H100.", "r²SCAN+rVV10 points that relax a cluster, in the DFT code, 4 runs (111 atoms): 23 to 30 s each on one H100.", "r²SCAN+rVV10 points that relax a cluster (first steps chosen on PET-MAD-S v1.6.0, corrected to them), in the DFT code, 3 runs (111 atoms): 21 to 54 s each on one H100.", "r²SCAN+rVV10 points that relax a cluster (first steps chosen on PET-OMat-S v1.0.0, corrected to them), in the DFT code (111 atoms): 48 s on one H100.", "r²SCAN+rVV10 points that relax a cluster, with the search for lower states, in the DFT code, 3 runs (111 atoms): 46 to 97 s each on one H100.", "r²SCAN+rVV10 points that relax a cluster, with the search for lower states (first steps chosen on PET-MAD-S v1.6.0, corrected to them), in the DFT code (111 atoms): 49 s on one H100.", "PBEsol points that relax a cluster, with the search for lower states, in the DFT code, 2 runs (111 atoms): 35 to 37 s each on one H100.", "rev-vdW-DF2 points that relax a cluster, with the search for lower states, in the DFT code, 2 runs (111 atoms): 30 to 43 s each on one H100.", "r²SCAN+rVV10 single points of a cluster lifted off its slab, with the search for lower states, in the DFT code, 2 runs (3 atoms): 16 to 18 s each on one H100."]}